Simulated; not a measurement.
{"material": "amorphous Si₆₉Sr₃₁ oxynitride with 28% N", "family": "silicate, aluminate and oxynitride glasses", "design": {"Al": 0, "Mg": 0, "Sr": 31, "La": 0, "Y": 0, "Sc": 0, "Ta": 0, "Ti": 0, "nitrogen": 28}, "nominal_atomic_percent": {"Si": 27.8, "Sr": 12.49, "O": 43.0, "N": 16.72}, "method": "One small cell of this glass, which a learned potential quenched from the melt. r²SCAN in the DFT code relaxed the atoms without spin, in a cell whose volume the potential had set, and HSE06 was run on the result. A gap lies between a cell's highest filled and lowest empty levels at Γ, so tail and defect states count. The formation energy is from the elements' crystals and O₂ and N₂ molecules, with no correction. The quench is many orders of magnitude faster than any real melt's, and the glass has no hydrogen or pores, so a deposited film may be denser or lighter. This composition may crystallise, unmix or lose nitrogen when it is really melted.", "check_against_measurements": "None of these values has been checked against measurements.", "atoms_in_the_cell": {"N": 12, "O": 34, "Si": 21, "Sr": 10}, "shows_crystalline_order": false, "formation_energy_ev_per_atom": -2.552, "r2scan_gap_ev": 3.684, "hse06_gap_ev": 4.558, "relaxation": {"converged": true, "steps": 10, "energy_change_ev": -0.117, "largest_force_left_ev_per_angstrom": 0.042}, "structure_from_the_learned_potential": {"cubic_cell_side_angstrom": 10.324, "positions_angstrom": {"N": [[5.254, 6.368, 0.014], [8.805, 2.889, 2.522], [8.158, 3.593, 5.194], [8.926, 8.916, 5.42], [2.495, 0.163, 1.646], [3.789, 6.949, 2.416], [8.331, 2.696, 0.137], [0.335, 10.178, 3.509], [3.257, 6.52, 5.116], [1.844, 8.983, 5.738], [9.223, 2.436, 7.74], [4.338, 8.69, 6.931]], "O": [[6.243, 6.594, 6.62], [9.46, 10.15, 7.94], [4.238, 8.89, 4.295], [3.591, 4.344, 3.376], [9.013, 5.227, 7.066], [2.558, 1.192, 4.691], [0.297, 1.01, 5.844], [4.162, 4.108, 6.162], [7.678, 6.016, 9.294], [8.843, 6.609, 3.329], [0.031, 5.815, 9.268], [7.168, 3.596, 7.9], [5.824, 2.428, 0.877], [3.408, 8.322, 0.08], [8.228, 9.22, 2.766], [9.302, 7.663, 7.856], [0.324, 8.741, 0.999], [4.521, 0.345, 10.061], [10.161, 0.902, 1.072], [6.277, 7.478, 3.378], [1.44, 4.554, 5.94], [2.485, 5.913, 0.237], [4.37, 2.68, 8.926], [7.092, 8.987, 7.546], [6.499, 2.862, 3.158], [7.092, 4.829, 1.368], [5.02, 9.336, 1.86], [0.651, 3.484, 1.006], [8.098, 0.943, 4.32], [1.363, 5.746, 3.319], [2.862, 5.765, 7.756], [7.631, 7.398, 1.109], [1.416, 1.402, 8.2], [6.723, 1.265, 9.002]], "Si": [[3.362, 8.251, 5.57], [7.245, 3.182, 1.535], [7.897, 2.436, 8.855], [2.967, 5.847, 3.486], [5.316, 1.737, 9.796], [9.05, 6.13, 8.421], [3.732, 9.733, 0.843], [7.797, 7.639, 2.753], [5.847, 8.071, 7.003], [8.684, 8.978, 7.028], [9.731, 2.496, 1.15], [7.96, 2.52, 3.949], [1.375, 0.068, 4.912], [0.866, 10.064, 1.808], [6.818, 6.124, 0.393], [3.772, 6.756, 0.674], [4.82, 8.168, 2.986], [8.462, 3.693, 6.791], [2.916, 5.167, 6.233], [0.025, 1.175, 7.451], [9.01, 9.917, 4.087]], "Sr": [[8.481, 9.641, 0.11], [1.754, 7.689, 8.703], [1.72, 3.925, 9.15], [0.944, 3.269, 4.025], [3.537, 1.077, 7.094], [0.136, 6.114, 1.364], [0.078, 6.769, 5.186], [5.916, 5.076, 4.578], [5.181, 4.956, 8.256], [4.117, 1.944, 2.924]]}}, "structure_relaxed_by_dft": {"cubic_cell_side_angstrom": 10.324, "positions_angstrom": {"N": [[5.269, 6.38, 0.04], [8.778, 2.877, 2.497], [8.1, 3.593, 5.187], [8.885, 8.917, 5.398], [2.489, 0.185, 1.635], [3.796, 6.952, 2.45], [8.36, 2.734, 0.098], [0.32, 10.173, 3.485], [3.268, 6.482, 5.15], [1.865, 8.985, 5.701], [9.191, 2.401, 7.688], [4.294, 8.655, 7.006]], "O": [[6.21, 6.595, 6.634], [9.463, 10.129, 7.922], [4.299, 8.861, 4.374], [3.547, 4.335, 3.391], [9.035, 5.197, 7.073], [2.54, 1.208, 4.63], [0.299, 0.99, 5.817], [4.139, 4.047, 6.204], [7.697, 6.012, 9.287], [8.868, 6.626, 3.331], [0.053, 5.846, 9.26], [7.16, 3.62, 7.902], [5.842, 2.451, 0.857], [3.414, 8.323, 0.125], [8.218, 9.226, 2.757], [9.305, 7.639, 7.796], [0.342, 8.748, 0.97], [4.559, 0.342, 10.12], [10.15, 0.902, 1.048], [6.297, 7.465, 3.365], [1.447, 4.507, 5.925], [2.508, 5.917, 0.252], [4.345, 2.664, 8.947], [7.076, 8.972, 7.553], [6.474, 2.901, 3.156], [7.111, 4.828, 1.339], [4.997, 9.362, 1.929], [0.679, 3.46, 1.058], [8.09, 0.961, 4.303], [1.362, 5.771, 3.325], [2.852, 5.735, 7.764], [7.683, 7.386, 1.107], [1.392, 1.416, 8.184], [6.711, 1.294, 8.979]], "Si": [[3.369, 8.216, 5.602], [7.261, 3.191, 1.519], [7.897, 2.447, 8.831], [2.962, 5.852, 3.511], [5.319, 1.732, 9.798], [9.068, 6.125, 8.412], [3.738, 9.735, 0.877], [7.814, 7.639, 2.758], [5.818, 8.06, 7.042], [8.666, 8.969, 7.01], [9.735, 2.495, 1.136], [7.927, 2.531, 3.929], [1.378, 0.064, 4.877], [0.867, 10.075, 1.785], [6.842, 6.136, 0.385], [3.789, 6.76, 0.71], [4.832, 8.168, 3.032], [8.436, 3.691, 6.778], [2.906, 5.123, 6.255], [0.019, 1.158, 7.413], [8.996, 9.931, 4.073]], "Sr": [[8.515, 9.614, 0.111], [1.803, 7.689, 8.722], [1.728, 3.903, 9.199], [0.988, 3.298, 3.973], [3.505, 1.207, 7.016], [0.157, 6.144, 1.372], [0.11, 6.784, 5.184], [5.861, 5.065, 4.62], [5.157, 4.963, 8.283], [4.099, 1.971, 2.888]]}}, "run_times": ["a learned potential's quench at 7 K/ps in LAMMPS, 4 melts to a run, 4 runs (397 to 402 atoms): 3,957 to 4,118 s each on 4 vCPUs (AMD EPYC).", "a learned potential's quench of 6 small cells in LAMMPS (82 atoms): 270 s on 4 vCPUs (AMD EPYC).", "r²SCAN relaxation, 6 runs (77 to 84 atoms): 28 to 81 s each on 16 vCPUs (AMD EPYC).", "r²SCAN single point, 6 runs (77 to 84 atoms): 6 to 12 s each on 16 vCPUs (AMD EPYC).", "HSE06 single point, 6 runs (77 to 84 atoms): 19 to 27 s each on 16 vCPUs (AMD EPYC, Intel Xeon)."]}